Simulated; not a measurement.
{"material": "amorphous Al₇₀Ta₁₉Si₁₁ oxide", "family": "silicate, aluminate and oxynitride glasses", "design": {"Al": 70, "Mg": 0, "Sr": 0, "La": 0, "Y": 0, "Sc": 0, "Ta": 19, "Ti": 0, "nitrogen": 0}, "nominal_atomic_percent": {"Al": 25.5, "Ta": 6.92, "Si": 4.01, "O": 63.57}, "method": "One small cell of this glass, which a learned potential quenched from the melt. r²SCAN in the DFT code relaxed the atoms without spin, in a cell whose volume the potential had set, and HSE06 was run on the result. A gap lies between a cell's highest filled and lowest empty levels at Γ, so tail and defect states count. The formation energy is from the elements' crystals and O₂ and N₂ molecules, with no correction. The quench is many orders of magnitude faster than any real melt's, and the glass has no hydrogen or pores, so a deposited film may be denser or lighter. This composition may crystallise or unmix when it is really melted.", "check_against_measurements": "None of these values has been checked against measurements.", "atoms_in_the_cell": {"Al": 20, "O": 51, "Si": 3, "Ta": 6}, "shows_crystalline_order": false, "formation_energy_ev_per_atom": -3.058, "r2scan_gap_ev": 4.0, "hse06_gap_ev": 5.164, "relaxation": {"converged": true, "steps": 11, "energy_change_ev": -0.177, "largest_force_left_ev_per_angstrom": 0.03}, "structure_from_the_learned_potential": {"cubic_cell_side_angstrom": 10.046, "positions_angstrom": {"Al": [[3.142, 4.396, 6.347], [3.689, 1.795, 4.458], [1.272, 0.955, 0.985], [4.321, 1.689, 7.296], [5.231, 8.794, 4.391], [1.327, 3.846, 4.127], [2.439, 3.772, 9.292], [9.957, 3.831, 1.185], [8.584, 0.991, 0.203], [5.147, 4.416, 9.548], [1.119, 8.592, 3.165], [4.906, 7.21, 6.815], [7.642, 6.102, 0.666], [8.084, 0.082, 3.105], [3.783, 9.358, 2.227], [3.554, 6.386, 3.811], [4.253, 9.044, 9.382], [4.134, 1.723, 0.044], [0.066, 4.374, 7.062], [5.904, 4.943, 5.789]], "O": [[8.573, 4.572, 0.305], [3.5, 7.96, 0.553], [5.926, 8.685, 8.867], [1.34, 4.576, 0.488], [5.215, 5.44, 4.2], [3.521, 5.267, 9.611], [0.278, 9.809, 0.111], [4.495, 5.416, 6.825], [6.679, 6.39, 6.548], [1.491, 8.77, 4.845], [9.425, 5.985, 7.108], [5.8, 8.725, 6.119], [4.931, 3.16, 0.846], [9.903, 2.067, 1.012], [2.445, 5.087, 4.817], [1.981, 9.841, 2.199], [1.018, 7.184, 9.859], [1.803, 4.172, 7.57], [9.996, 4.052, 2.95], [7.783, 0.225, 1.485], [2.374, 2.114, 0.221], [3.62, 5.358, 2.267], [7.014, 8.79, 3.784], [7.25, 3.985, 2.834], [7.994, 6.683, 2.248], [4.466, 0.194, 0.898], [8.368, 7.284, 9.61], [6.061, 1.186, 7.137], [3.228, 0.595, 6.158], [10.041, 3.775, 5.379], [3.749, 7.543, 5.389], [4.42, 7.889, 3.065], [3.676, 8.072, 7.826], [4.035, 2.904, 5.959], [6.604, 4.411, 8.534], [3.921, 0.588, 8.647], [8.541, 6.788, 4.795], [7.486, 2.24, 9.73], [8.357, 1.501, 4.08], [7.255, 3.886, 5.526], [8.426, 0.001, 8.713], [8.366, 8.338, 7.028], [9.384, 8.773, 3.208], [4.085, 3.05, 8.604], [1.008, 8.759, 7.541], [9.146, 3.405, 8.084], [2.121, 2.35, 3.914], [4.822, 2.795, 3.459], [1.83, 7.048, 2.642], [4.356, 0.201, 3.813], [5.998, 5.439, 0.823]], "Si": [[7.91, 3.619, 9.075], [8.188, 7.622, 3.479], [8.262, 6.834, 6.411]], "Ta": [[6.867, 9.616, 7.604], [2.455, 6.393, 0.831], [5.32, 4.252, 2.49], [9.779, 8.376, 8.992], [2.503, 8.914, 6.387], [8.419, 3.353, 4.179]]}}, "structure_relaxed_by_dft": {"cubic_cell_side_angstrom": 10.046, "positions_angstrom": {"Al": [[3.131, 4.398, 6.343], [3.665, 1.83, 4.48], [1.253, 0.958, 0.981], [4.313, 1.69, 7.319], [5.232, 8.79, 4.414], [1.304, 3.846, 4.135], [2.435, 3.767, 9.293], [9.945, 3.827, 1.174], [8.548, 0.987, 0.211], [5.153, 4.416, 9.543], [1.129, 8.589, 3.157], [4.935, 7.216, 6.766], [7.645, 6.105, 0.675], [8.061, 0.077, 3.084], [3.805, 9.479, 2.321], [3.582, 6.4, 3.786], [4.26, 9.058, 9.389], [4.118, 1.723, 0.046], [0.053, 4.32, 7.069], [5.903, 4.92, 5.79]], "O": [[8.556, 4.564, 0.296], [3.51, 7.868, 0.441], [5.969, 8.802, 8.901], [1.32, 4.572, 0.46], [5.245, 5.462, 4.189], [3.516, 5.241, 9.609], [0.246, 9.769, 0.168], [4.485, 5.428, 6.802], [6.687, 6.382, 6.541], [1.548, 8.759, 4.831], [9.4, 5.926, 7.123], [5.856, 8.742, 6.123], [4.936, 3.162, 0.845], [9.875, 2.053, 1.009], [2.45, 5.081, 4.81], [1.993, 9.861, 2.213], [1.003, 7.195, 9.834], [1.799, 4.148, 7.559], [9.984, 4.025, 2.944], [7.737, 0.191, 1.47], [2.364, 2.114, 0.232], [3.625, 5.372, 2.253], [7.017, 8.769, 3.763], [7.235, 3.917, 2.826], [8.028, 6.653, 2.273], [4.449, 0.183, 0.907], [8.371, 7.333, 9.663], [6.054, 1.188, 7.175], [3.215, 0.592, 6.177], [10.021, 3.758, 5.38], [3.803, 7.584, 5.349], [4.407, 7.95, 3.033], [3.75, 8.094, 7.79], [4.053, 2.906, 5.969], [6.595, 4.369, 8.501], [3.896, 0.59, 8.664], [8.568, 6.798, 4.813], [7.443, 2.234, 9.747], [8.335, 1.488, 4.075], [7.241, 3.839, 5.523], [8.469, 0.036, 8.683], [8.417, 8.303, 7.076], [9.389, 8.785, 3.204], [4.077, 3.036, 8.609], [1.057, 8.801, 7.58], [9.154, 3.345, 8.109], [2.09, 2.342, 3.958], [4.729, 2.851, 3.434], [1.827, 7.048, 2.613], [4.399, 0.251, 3.866], [6.001, 5.458, 0.791]], "Si": [[7.893, 3.596, 9.072], [8.207, 7.621, 3.482], [8.277, 6.818, 6.421]], "Ta": [[6.9, 9.65, 7.604], [2.436, 6.395, 0.798], [5.308, 4.259, 2.462], [9.765, 8.392, 8.988], [2.513, 8.919, 6.403], [8.401, 3.336, 4.171]]}}, "run_times": ["a learned potential's quench at 7 K/ps in LAMMPS, 4 melts to a run, 4 runs (400 to 401 atoms): 3,744 to 4,257 s each on 4 vCPUs (AMD EPYC).", "a learned potential's quench of 6 small cells in LAMMPS (80 atoms): 291 s on 4 vCPUs (AMD EPYC).", "r²SCAN relaxation, 6 runs (79 to 82 atoms): 19 to 78 s each on 16 vCPUs (AMD EPYC, Intel Xeon).", "r²SCAN single point, 6 runs (79 to 82 atoms): 6 to 15 s each on 16 vCPUs (AMD EPYC, Intel Xeon).", "HSE06 single point, 6 runs (79 to 82 atoms): 11 to 54 s each on 16 vCPUs (AMD EPYC, Intel Xeon)."]}